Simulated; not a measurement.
{"formula": "Fr5AgPoO2", "space_group": "P4/mmm", "property": "orbital make-up of the electronic states", "method": {"name": "r²SCAN+rVV10, with Löwdin's projections of the states", "program": "our DFT code", "known_error": "In our tests on 61 crystals, our DFT code and VASP agreed within 0.05 eV on a centre and 1 point on a share nine times in ten, but another choice of orbitals often changes a share by 10 to 60% of itself, and typically moves a centre by 0.1 eV, or by 0.3 for an early metal's d and 0.7 for a metal's p."}, "notes": ["Our DFT code projects the states on free atoms' orbitals, made orthogonal by Löwdin's method, and our own script averages over energy, so counts and shares are approximate.", "A shell's centre is the mean energy of the middle 80% of its filled states, over all its element's atoms, and its marks are the means around their 10% and 90% points. Its count includes its share of the bonds, so a formally empty shell has one too.", "What a shell has below the lowest energy that is counted, as in the 2s bands of N, O and F, is left out, so its count can be short.", "Energies are from the valence-band top, and states are counted down to −12 eV. A shell may have gaps between its marks, so its centre is a mean and needn't be a level. Weight in a distant band can pull a mark far out, and the centre too.", "The shares of the highest filled and the lowest empty state are means over any states that are degenerate with them. Those within 0.3 eV can differ, since a flatter band nearby can outweigh that state.", "These states are calculated without spin–orbit coupling, which would split Po 6p.", "The remaining notes are on the crystal's structure and ground state.", "Nearly all the compounds of Fr and Po from which the hull is built are copies of like elements' compounds, so a missing competing phase is likelier than usual.", "r²SCAN+rVV10 puts Cu's and Ag's filled d levels too high, so such a compound's gap is typically 0.6 to 1.1 eV too narrow, and can close."], "caution": "Some of these results are doubtful; see the notes after them.", "structure": {"cell": {"a": 6.071, "c": 9.973}, "sites": [["Fr", "1a", 0, 0, 0], ["Fr", "4i", 0, 0.5, 0.2727], ["Ag", "1b", 0, 0, 0.5], ["Po", "1c", 0.5, 0.5, 0], ["O", "2g", 0, 0, 0.2985]], "relaxed_in": "r²SCAN+rVV10", "starting_structure": "a guess, made by putting other elements into another crystal's structure, with its cell estimated from like compounds, by learned potentials and a fit to DFT's volumes"}, "values": {"filled_shells": {"Ag 4d": {"electrons_per_atom": 9.6, "centre_eV": -3.79, "lower_mark_eV": -4.4, "upper_mark_eV": -2.2}, "Po 6p": {"electrons_per_atom": 5.2, "centre_eV": -1.06, "lower_mark_eV": -1.4, "upper_mark_eV": -0.9}, "O 2p": {"electrons_per_atom": 5.3, "centre_eV": -1.38, "lower_mark_eV": -4.2, "upper_mark_eV": -0.2}}, "shares_within_0.3_eV_of_the_valence_band_top_percent": {"O 2p": 80, "Ag 4d": 13, "the rest": 6}, "shares_within_0.3_eV_of_the_conduction_band_bottom_percent": {"O 2p": 6, "Ag 4d": 5, "Po 6p": 3, "the rest": 86}, "shares_of_the_highest_filled_state_percent": {"O 2p": 82, "Ag 4d": 12, "Po 6p": 1, "the rest": 5}, "shares_of_the_lowest_empty_state_percent": {"Ag 4d": 6, "O 2p": 6, "the rest": 87}}, "ground_state": {"method": "r²SCAN+rVV10", "program": "our DFT code", "energy_above_hull_meV_per_atom": 12, "magnetic_order": "none"}, "notes_on_the_results": {"notes": ["The rest of the states lies in shells that aren't named, such as most elements' outer s, or in no orbital, as between the atoms. At the conduction-band bottom it is so large that the named shells are a poor description. Most metals' empty p shells aren't projected on, so their neighbours' counts and shares take in part of that weight."]}, "run_times": {"this_property": ["Our DFT code, r²SCAN+rVV10 single point with density of states (9 atoms, 75 k-points, 486-point k-mesh for the density of states): 21 s on 16 vCPUs (Intel Xeon)."]}}